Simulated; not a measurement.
{"formula": "Rh3Si7", "space_group": "Im-3m", "property": "orbital make-up of the electronic states", "method": {"name": "r²SCAN, with Löwdin's projections of the states", "program": "our DFT code", "known_error": "In our tests on 61 crystals, our DFT code and VASP agreed within 0.05 eV on a centre and 1 point on a share nine times in ten, but another choice of orbitals often changes a share by 10 to 60% of itself, and typically moves a centre by 0.1 eV, or by 0.3 for an early metal's d and 0.7 for a metal's p."}, "notes": ["Our DFT code projects the states on free atoms' orbitals, made orthogonal by Löwdin's method, and our own script averages over energy, so counts and shares are approximate.", "A shell's centre is the mean energy of the middle 80% of its filled states, over all its element's atoms, and its marks are the means around their 10% and 90% points. Its count includes its share of the bonds, so a formally empty shell has one too.", "Energies are from the Fermi level, and states are counted down to −12 eV, or −17 for Si 3p. A shell may have gaps between its marks, so its centre is a mean and needn't be a level. Weight in a distant band can pull a mark far out, and the centre too.", "Densities of states are of both spins, and are converged to about 5%, except beside narrow peaks and in dips. Those at the Fermi level are averaged over about 0.1 eV, so beside a steep edge they take in its tail.", "The rest of the states lies in shells that aren't named, such as most elements' outer s, or in no orbital, as between the atoms. Most metals' empty p shells aren't projected on, so their neighbours' counts and shares take in part of that weight."], "caution": "The crystal's structure or ground state is in some doubt; see the notes after the results.", "values": {"filled_shells": {"Rh 4d": {"electrons_per_atom": 8.3, "centre_eV": -4.75, "lower_mark_eV": -7.6, "upper_mark_eV": -2.6}, "Si 3p": {"electrons_per_atom": 2.6, "centre_eV": -4.81, "lower_mark_eV": -9.8, "upper_mark_eV": -1.3}}, "states_at_the_fermi_level_per_eV_per_atom": 0.019, "mean_states_per_eV_per_atom_in_ranges_from_the_fermi_level": {"−1.5 to 0 eV": 0.2, "−0.3 to 0 eV": 0.07, "0 to 0.3 eV": 0.058, "0 to 1.5 eV": 0.35}, "shares_at_the_fermi_level_percent": {"Si 3p": 54, "Rh 4d": 27, "the rest": 19}, "states_at_the_fermi_level_per_eV_per_atom_of_its_element": {"Rh 4d": 0.017, "Si 3p": 0.015}}, "structure": {"cell": {"a": 8.341}, "sites": [["Rh", "12e", 0.3397, 0, 0], ["Si", "12d", 0.25, 0, 0.5], ["Si", "16f", 0.1683, 0.1683, 0.1683]], "relaxed_in": "r²SCAN", "starting_structure": "a guess, made by putting other elements into a known structure and scaling its cell"}, "ground_state": {"method": "r²SCAN", "program": "our DFT code", "energy_above_hull_meV_per_atom": 110, "magnetic_order": "none"}, "notes_on_the_results": {"notes": ["Within 1.5 eV of the Fermi level the density of states, per eV and atom and averaged over about 0.1 eV, is highest (0.58) at +1.10 eV. Within 1.5 eV of the Fermi level it is lowest (0.016) at −0.05 eV.", "The remaining notes are on the crystal's structure and ground state.", "The ground state's bands, in r²SCAN, touch or overlap only slightly, and that functional can close a real gap."]}, "run_times": {"this_property": ["Our DFT code, r²SCAN single point with density of states (20 atoms, 5×5×5 k-mesh, 11×11×11 k-mesh for the density of states): 12 s on 16 vCPUs (AMD EPYC)."]}}